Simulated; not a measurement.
{"formula": "Ca2IrC2", "space_group": "P-3m1", "property": "orbital make-up of the electronic states", "method": {"name": "r²SCAN, with Löwdin's projections of the states", "program": "our DFT code", "known_error": "In our tests on 61 crystals, our DFT code and VASP agreed within 0.05 eV on a centre and 1 point on a share nine times in ten, but another choice of orbitals often changes a share by 10 to 60% of itself, and typically moves a centre by 0.1 eV, or by 0.3 for an early metal's d and 0.7 for a metal's p."}, "notes": ["Our DFT code projects the states on free atoms' orbitals, made orthogonal by Löwdin's method, and our own script averages over energy, so counts and shares are approximate.", "A shell's centre is the mean energy of the middle 80% of its filled states, over all its element's atoms, and its marks are the means around their 10% and 90% points. Its count includes its share of the bonds, so a formally empty shell has one too.", "Energies are from the Fermi level, and states are counted down to −12 eV, or −17 for C 2p. A shell may have gaps between its marks, so its centre is a mean and needn't be a level. Weight in a distant band can pull a mark far out, and the centre too.", "Densities of states are of both spins, and are converged to about 5%, except beside narrow peaks and in dips. Those at the Fermi level are averaged over about 0.1 eV, so beside a steep edge they take in its tail.", "The rest of the states lies in shells that aren't named, such as most elements' outer s, or in no orbital, as between the atoms. Most metals' empty p shells aren't projected on, so their neighbours' counts and shares take in part of that weight.", "The empty d shell of Ca is projected on for the shares, and not for the counts.", "The d shell of Ca is wide enough to take in part of the neighbours' states, so its weight at the Fermi level can be too high.", "These states are calculated without spin–orbit coupling, which would split Ir 5d."], "structure": {"cell": {"a": 4.49, "c": 5.282}, "sites": [["Ca", "2d", "1/3", "2/3", 0.2484], ["Ir", "1a", 0, 0, 0], ["C", "2c", 0, 0, 0.3759]], "relaxed_in": "r²SCAN", "starting_structure": "a guess, made by putting other elements into another crystal's structure, and relaxing or resizing it with learned potentials"}, "values": {"filled_shells": {"Ir 5d": {"electrons_per_atom": 8.3, "centre_eV": -3.11, "lower_mark_eV": -6.0, "upper_mark_eV": -2.0}, "C 2p": {"electrons_per_atom": 3.5, "centre_eV": -5.8, "lower_mark_eV": -10.9, "upper_mark_eV": -2.4}}, "states_at_the_fermi_level_per_eV_per_atom": 0.43, "mean_states_per_eV_per_atom_in_ranges_from_the_fermi_level": {"−1.5 to 0 eV": 0.17, "−0.3 to 0 eV": 0.28, "0 to 0.3 eV": 0.52, "0 to 1.5 eV": 0.42}, "shares_at_the_fermi_level_percent": {"Ca 3d": 41, "C 2p": 20, "Ir 5d": 10, "the rest": 30}, "states_at_the_fermi_level_per_eV_per_atom_of_its_element": {"Ca 3d": 0.44, "Ir 5d": 0.21, "C 2p": 0.22}}, "ground_state": {"method": "r²SCAN", "program": "our DFT code", "energy_above_hull_meV_per_atom": 0, "magnetic_order": "none"}, "notes_on_the_results": {"notes": ["Within 1.5 eV of the Fermi level the density of states, per eV and atom and averaged over about 0.1 eV, is highest (1.08) at the upper end of that range. Within 1.5 eV of the Fermi level it is lowest (0.066) at −1.15 eV.", "The remaining notes are on the crystal's structure and ground state.", "The crystal's relaxation began in space group C2/c with 10 atoms in the primitive cell, and ended within 0.03 Å of the higher symmetry of space group P-3m1."]}, "run_times": {"this_property": ["Our DFT code, r²SCAN single point with density of states, 2 runs (5 atoms, 567 k-points, 3,757-point k-mesh for the density of states): 24 s each on 4 vCPUs (AMD EPYC).", "Of these, the runs added for the analysis of the shells (methods run: r²SCAN) used 96 vCPU-seconds.", "Of these, the runs added for the analysis of the Fermi level (methods run: r²SCAN) used 96 vCPU-seconds.", "A calculation may also rest on runs that weren't added for it."]}}